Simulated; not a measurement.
{"formula": "Ge2P2S6", "space_group": "Pc", "property": "effective masses", "method": {"name": "r²SCAN+rVV10 without spin–orbit coupling or phonons, as the bare bands' conductivity masses, averaged over each edge's carriers at 300 K", "program": "The DFT code and BoltzTraP2 26.3.1", "known_error": "In our tests against HSE06 with spin–orbit coupling, r²SCAN's mean masses were 8% off for the electrons of 12 semiconductors and 13% off for the holes of nine, which were mostly too light."}, "notes": ["A carrier's mass is the harmonic mean over directions.", "The distance to the next band is the least at one k-point, among the states within 0.1 eV of the edge.", "Coordinates of k are in the reciprocal axes of the conventional cell.", "The remaining notes are on the crystal's structure and ground state.", "The gap in r²SCAN+rVV10 is typically 20 to 30% too narrow, by our tests."], "values": {"electron_mass_mₑ": 0.84, "electron_masses_by_direction_mₑ": {"at 2° from [10−1]": 0.46, "along b": 1.3, "at 21° from the normal to the bc plane": 1.5}, "electron_mass_within_layers_mₑ": 0.7, "electron_density_of_states_mass_mₑ": 1.4, "effective_density_of_conduction_states_at_300_K_per_cm3": 4.1e+19, "conduction_bottom_at": "near k = (0.5, 0.21, 0)", "distance_to_the_next_conduction_band_eV": 0.25, "hole_mass_mₑ": 1.7, "hole_masses_by_direction_mₑ": {"at 16° from [10−1]": 1.1, "along b": 1.7, "at 21° from [101]": 4.6}, "hole_mass_within_layers_mₑ": 1.7, "hole_density_of_states_mass_mₑ": 2.0, "effective_density_of_valence_states_at_300_K_per_cm3": 7.1e+19, "valence_top_at": "zone-boundary point k = (0.5, 0, 0)", "distance_to_the_next_valence_band_eV": 0.01}, "structure": {"cell": {"a": 6.398, "b": 7.442, "c": 11.456, "beta": 123.29}, "sites": [["Ge", "2a", 0, 0.0947, 0], ["Ge", "2a", 0.4294, 0.3554, 0.4645], ["P", "2a", 0.8321, 0.1365, 0.2346], ["P", "2a", 0.8292, 0.3556, 0.3659], ["S", "2a", 0.0524, 0.4567, 0.8591], ["S", "2a", 0.2018, 0.0715, 0.3388], ["S", "2a", 0.4757, 0.4519, 0.276], ["S", "2a", 0.649, 0.0689, 0.7574], ["S", "2a", 0.6759, 0.2262, 0.0384], ["S", "2a", 0.9667, 0.2328, 0.5529]], "relaxed_in": "r²SCAN+rVV10", "starting_structure": "a guess, made by putting other elements into another crystal's structure, and relaxing or resizing it with learned potentials"}, "ground_state": {"method": "r²SCAN+rVV10", "program": "dft", "energy_above_hull_meV_per_atom": 19, "magnetic_order": "none"}, "run_times": {"this_property": ["r²SCAN+rVV10 single point with band energies, 6 runs (20 atoms, 24 k-points): from 15 s (bands at 20 k-points) to 60 s (bands at 320 k-points) on 16 vCPUs (AMD EPYC), summing to 3.9 min.", "r²SCAN+rVV10 single point with band energies (20 atoms, 24 k-points, bands at 1 k-point): 15 s on 4 vCPUs (AMD EPYC).", "BoltzTraP2, band interpolation and Boltzmann transport (20 atoms, 5 bands, 559 irreducible k-points): 13 s on 4 vCPUs (AMD EPYC).", "Together these used 63 vCPU-minutes."]}}